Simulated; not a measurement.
{"title": "Diffusion of Au through IrSi, as an interstitial", "series": ["Au in silicides, between the sites", "Guests in IrSi, between the sites"], "method": "Plane-wave PAW DFT in our DFT code, in a neutral periodic cell of the ideal crystal, of fixed size, at 0 K, with no zero-point energy or spin–orbit coupling. The learned potential PET-OMat-S 1.0 proposed starting structures, and gives none of the values. r²SCAN relaxed them with quicker settings: a 2×2×2 k-mesh, a smearing of 0.2 eV, coarser grids, larger cores for a host's late metals, and plane waves that fade out around 390 eV. r²SCAN's energies are single points at those structures, on a 6×6×5 mesh (interpolated from a coarser one) with that cutoff at 570 eV and a search for lower electronic and magnetic states, and are extrapolated from a smearing of 0.1 eV to none. PBEsol, RPBE and optB86b-vdW gave single points on the coarse mesh, with spin only where r²SCAN has moments and with those structures stretched to each one's own lattice, and take r²SCAN's correction for the mesh.", "search": "The potential found 22 forms and tried 69 paths between them. r²SCAN then made 30 relaxations, screened the saddles that could matter by single points, and made 17 climbing-image elastic bands, from bent starts. No saddle's vibrations were calculated. The search lets the guest push out a host atom that stays near, but adds no other defect to the ideal crystal. This is diffusion through the perfect lattice, while in a real film grain boundaries are often much faster.", "definitions": "The migration barrier is the highest saddle of the lowest path found on which the guest can travel without end, over the defect's lowest form. The highest saddle over the guest's own element is the solution energy plus the barrier. The guest comes from face-centred cubic Au. A relaxation volume is by how much the defect would swell the crystal at a fixed shape (which the bulk modulus also assumes), and directions are on the conventional cell's three axes.", "known_errors": "Interstitials' barriers in compounds haven't been checked against measurements. In tests, a final mesh 1.6 times as dense moved 9 barriers by 0.01 eV on average (0.4% of their size, and 0.03 eV at most), and 21 vacancies' formation energies by 0.03 eV on average (1.4% of their size, and 0.13 eV at most). Cells of twice the size moved 14 barriers by 0.09 eV on average (3.0% of their size, and 0.39 eV at most), and 12 vacancies' formation energies by 0.07 eV on average (2.3% of their size, and 0.29 eV at most). VASP in our DFT code's place moved 7 barriers by 0.01 eV on average (0.3% of their size, and 0.02 eV at most), and 4 vacancies' formation energies by 0.01 eV on average (0.3% of their size, and 0.02 eV at most). The search can miss a lower path or form. Of 53 routes that a test searched again, twice as hard and with other potentials, 4 ended with a saddle or a resting form over 0.1 eV lower, and 2 with one that much higher, by up to 23% of the barrier. ", "host": {"name": "IrSi", "structure": "MnP type", "space_group": "Pnma (62)", "r²SCAN lattice constants, Å": [5.54, 3.259, 6.265], "r²SCAN bulk modulus, GPa": 242, "supercell": "96 sites, at least 11.61 Å from their images", "formation energy, eV per atom": {"r²SCAN": -0.73, "PBEsol": -0.73, "RPBE": -0.66, "optB86b-vdW": -0.65}, "r²SCAN mean Bader charges, e": {"Ir": -1.32, "Si": 1.32}, "r²SCAN chemical potentials, in eV from the pure elements'": {"Ir-rich": {"Ir": 0.0, "Si": -1.46}, "Si-rich": {"Ir": -1.46, "Si": 0.0}}}, "values": {"migration barrier, eV": {"r²SCAN": 1.52, "PBEsol": 1.37, "RPBE": 1.46, "optB86b-vdW": 1.43}, "solution energy, eV": {"r²SCAN": 2.79, "PBEsol": 2.76, "RPBE": 2.52, "optB86b-vdW": 2.51}, "highest saddle over the guest's own element, eV": {"r²SCAN": 4.31, "PBEsol": 4.13, "RPBE": 3.99, "optB86b-vdW": 3.94}, "directions": "That barrier is for travel along [0 1 0] or any equivalent.", "migration barrier in all three dimensions, eV": {"r²SCAN": 2.37, "PBEsol": 2.25, "RPBE": 2.24, "optB86b-vdW": 2.3}, "with the guest never resting on a host atom's site": {"lowest such form over the lowest of all, eV": {"r²SCAN": 1.19, "PBEsol": 0.98, "RPBE": 1.15, "optB86b-vdW": 1.14}, "migration barrier from that form, eV": {"r²SCAN": 2.29, "PBEsol": 2.41, "RPBE": 2.06, "optB86b-vdW": 2.1}}, "agreement": "r²SCAN, PBEsol, RPBE and optB86b-vdW put the migration barrier from 1.37 to 1.52 eV, a spread of 10% of r²SCAN's value."}, "rates": {"about": "Each is log₁₀ of a rate in s⁻¹, as ν exp(−E/kT) with that functional's energy. ν is 5.1 THz, the frequency in a sine-shaped well of the limiting hop's r²SCAN height, length and mass. That leaves out the entropy and the number of equivalent hops, which can add two or more decades, and an error of 0.1 eV is 0.75 decades at 400 °C.", "one interstitial's passages over the highest saddle": {"100 °C": {"r²SCAN": -7.8, "PBEsol": -5.8, "RPBE": -7.1, "optB86b-vdW": -6.6}, "400 °C": {"r²SCAN": 1.4, "PBEsol": 2.4, "RPBE": 1.7, "optB86b-vdW": 2.0}, "800 °C": {"r²SCAN": 5.6, "PBEsol": 6.3, "RPBE": 5.8, "optB86b-vdW": 6.0}}}, "the lowest form, in r²SCAN": {"form": "The guest is on a site of Ir, 0.23 Å from its centre. An atom of Ir (2.8 Å from the guest) lies off the sites, 2.25 Å from an atom of Si.", "guest's nearest atoms' distances, Å": {"Si": [2.5, 2.58, 2.58, 2.81, 2.81, 3.01], "Ir": [2.77, 2.83, 2.87, 2.92, 2.92]}, "guest's Bader charge, e": -0.43, "guest's Bader volume, Å³": 18.2, "guest's moment, μB": 0.0, "relaxation volume, Å³": 23.2, "atoms around the guest (x y z from it, Å)": "Si 1.84 0.00 -1.69; Si -1.83 1.67 -0.69; Si -1.83 -1.68 -0.69; Ir 0.98 0.00 2.59; Si 0.98 2.05 1.66; Si 0.98 -2.05 1.66; Ir 2.76 0.00 0.63; Ir -2.76 0.00 0.78; Ir -0.05 1.73 -2.35; Ir -0.05 -1.74 -2.35; Si -1.32 0.00 2.71; Ir -0.11 3.45 0.18; Ir -0.11 -3.45 0.18"}, "the highest saddle, in r²SCAN": {"on a hop in which": "an atom of Si moves 1.03 Å and an atom of Si moves 1.03 Å", "guest's nearest atoms' distances, Å": {"Si": [2.3, 2.3, 2.33, 2.44], "Ir": [2.62, 2.63, 2.73, 2.77, 2.77, 2.82]}, "guest's Bader charge, e": -1.37, "guest's Bader volume, Å³": 17.6, "guest's moment, μB": 0.0, "relaxation volume, Å³": 24.0, "atoms around the guest (x y z from it, Å)": "Si -0.34 -1.85 -1.32; Si -0.32 1.85 -1.32; Si 2.32 0.00 0.20; Si -1.01 0.00 2.22; Ir 0.86 -1.99 1.47; Ir 0.86 2.00 1.47; Ir 0.73 -0.01 -2.63; Ir -1.96 -1.82 0.73; Ir -1.96 1.82 0.73; Ir -2.02 0.01 -1.96"}, "path": {"about": "Energies here are r²SCAN's with the quicker settings, over form A, which is the lowest with the final ones. These hops can be repeated without end, and each round advances the guest by 3.26 Å along [0 1 0] on average.", "forms": {"A": {"energy, eV": 0.0, "form": "The guest is on a site of Ir, 0.23 Å from its centre. An atom of Ir (2.8 Å from the guest) lies off the sites, 2.25 Å from an atom of Si."}, "B": {"energy, eV": 1.12, "form": "The guest is on a site of Si, 0.23 Å from its centre. An atom of Si lies off the sites, 2.3 Å from the guest."}, "C": {"energy, eV": 1.17, "form": "The guest lies off the sites, 1.57 Å from the nearest. Empty or shared site: Si (1.6 Å from the guest). An atom of Si (2.3 Å from the guest) lies off the sites, 2.28 Å from an atom of Ir."}}, "hops": [{"from": "B", "to": "C", "in which": "the guest moves 1.49 Å and an atom of Si moves 1.09 Å", "top, eV": 1.39}, {"from": "C", "to": "C", "in which": "an atom of Si moves 1.03 Å and an atom of Si moves 1.03 Å", "top, eV": 1.5}, {"from": "C", "to": "B", "in which": "the guest moves 1.49 Å and an atom of Si moves 1.09 Å", "top, eV": 1.39}]}, "run_times": ["r²SCAN relaxation of the perfect supercell, in our DFT code (96 atoms): 40 s on 16 vCPUs (AMD EPYC).", "r²SCAN single points at the full cutoff, on the fine mesh with a search for lower electronic states, and on the coarse mesh, in our DFT code, 9 runs (96 to 97 atoms): 32 to 46 s each on one H100.", "single points in PBEsol, RPBE, optB86b-vdW, in our DFT code, 2 runs (96 to 97 atoms): 12 to 38 s each on one H100.", "relaxations of a reference crystal or molecule in each functional, in our DFT code, 8 runs (1 to 8 atoms): 8 to 105 s each on 8 vCPUs (AMD EPYC, Intel Xeon).", "a search for forms and paths with the learned potential PET-OMat-S 1.0, which only proposes structures (97 atoms): 977 s on 8 vCPUs (AMD EPYC).", "a stretch of the search for the lowest path, which is many r²SCAN relaxations and elastic bands, in our DFT code (97 atoms): 321 s on one H100."]}